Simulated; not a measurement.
{"formula": "MgP2", "space_group": "P4_32_12", "property": "band gap", "method": {"name": "HSE06, without phonons or spin–orbit coupling, but for the values that name the coupling", "program": "dft", "known_error": "In our tests on 150 semiconductors to which it gave 1 to 4 eV, HSE06 missed the measured gap by 0.3 eV on average, and was up to about 1 eV too narrow in ionic ones."}, "notes": ["HSE06's band edges were sought on its k-mesh, at points where the ground state's bands lie at or near their edges, and where its own levels pointed to a narrower gap. So a place that symmetry doesn't fix is usually taken from those bands, and is only rough.", "Coordinates of k are in the reciprocal axes of the conventional cell."], "structure": {"cell": {"a": 5.31, "c": 19.639}, "sites": [["Mg", "8b", 0.1256, 0.3535, 0.1991], ["P", "8b", 0.0191, 0.0225, 0.6272], ["P", "8b", 0.196, 0.7199, 0.436]], "relaxed_in": "r²SCAN", "starting_structure": "a guess, made by putting other elements into another crystal's structure, and relaxing or resizing it with learned potentials"}, "values": {"band_gap_eV": 2.15, "gap_type": "indirect", "valence_top_at": "near k = (0.25, 0.25, 0)", "conduction_bottom_at": "Γ", "least_direct_gap_eV": 2.23, "least_direct_gap_at": "near k = (0.07, 0.05, 0)", "band_gap_with_spin_orbit_eV": 2.14}, "ground_state": {"method": "r²SCAN", "program": "dft", "energy_above_hull_meV_per_atom": 60, "band_gap_eV": 1.66, "magnetic_order": "none"}, "notes_on_the_results": {"notes": ["The gap with spin–orbit coupling is HSE06's, less the 0.01 eV that the coupling takes from the gap in r²SCAN on this structure."]}, "run_times": {"this_property": ["HSE06 single point with band energies (24 atoms, 18 k-points, bands at 3 k-points): 46 s on 16 vCPUs (AMD EPYC).", "r²SCAN+SOC single point with band energies (24 atoms, 18 k-points, with a search for the band edges over many further k-points): 1.9 min on 16 vCPUs (AMD EPYC).", "Together these used 42 vCPU-minutes.", "Of these, the runs added for a study of the band edges with spin–orbit coupling (methods run: r²SCAN+SOC) used 30 vCPU-minutes.", "A calculation may also rest on runs that weren't added for it."]}}